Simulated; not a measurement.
{"formula": "PtP2O6", "space_group": "Pmna", "property": "effective masses", "method": {"name": "r²SCAN without spin–orbit coupling or phonons, as the bare bands' conductivity masses, averaged over each edge's carriers at 300 K", "program": "The DFT code and BoltzTraP2 26.3.1"}, "notes": ["A carrier's mass is the harmonic mean over directions.", "The distance to the next band is the least at one k-point, among the states within 0.1 eV of the edge.", "Spin–orbit coupling on its heavy atoms can change the masses markedly.", "Values are capped at 50 mₑ. A heavier mass is only rough, and the interpolation's noise can make it far too light.", "Coordinates of k are in the reciprocal axes of the conventional cell.", "The remaining notes are on the crystal's structure and ground state.", "In our tests on compounds of Rh, Ir, Pd, Pt or Au with oxygen or a halogen, the gap in r²SCAN was typically 30 to 50% narrower than HSE06's, which may itself be too wide.", "With spin–orbit coupling a gap in r²SCAN is usually too narrow, so it needn't be nearer the real one than the gap without."], "caution": "Some of these results are doubtful; see the notes after them.", "structure": {"cell": {"a": 12.47, "b": 4.584, "c": 4.286}, "sites": [["Pt", "2a", 0, 0, 0], ["P", "4f", 0.1723, 0.5, 0], ["O", "4g", 0.25, 0.3531, 0.25], ["O", "8i", 0.114, 0.264, 0.8277]], "relaxed_in": "r²SCAN", "starting_structure": "a guess, made by putting other elements into another crystal's structure, and relaxing or resizing it with learned potentials"}, "values": {"electron_mass_mₑ": 4.5, "electron_masses_by_direction_mₑ": {"along a": 2.3, "along b": 5.5, "along c": 21}, "electron_density_of_states_mass_mₑ": 7.1, "effective_density_of_conduction_states_at_300_K_per_cm3": 4.7e+20, "conduction_bottom_at": "Γ", "distance_to_the_next_conduction_band_eV": 0.0, "hole_mass_mₑ": 4.3, "hole_masses_by_direction_mₑ": {"along b": 2.2, "along c": 4.4, "along a": "over 50"}, "hole_density_of_states_mass_mₑ": 8.7, "effective_density_of_valence_states_at_300_K_per_cm3": 6.5e+20, "valence_top_at": "zone-boundary point k = (0.5, 0.5, 0.5)", "distance_to_the_next_valence_band_eV": 0.0}, "ground_state": {"method": "r²SCAN", "program": "dft", "energy_above_hull_meV_per_atom": 0, "magnetic_order": "none"}, "notes_on_the_results": {"notes": ["Holes, whose edge lies at the zone-boundary point k = (0.5, 0.5, 0.5): 2.22 mₑ along b, 4.36 along c and 54 along a, with a harmonic mean of 4.30. Their density-of-states mass, with all bands and valleys, is 8.75 mₑ. Two bands meet at the edge."], "on_the_method": {"known_error": "We have no test on bands as narrow as its electrons' and holes', whose masses depend strongly on the functional, and whose real carriers often hop as small polarons."}}, "run_times": {"this_property": ["r²SCAN single point with band energies, 5 runs (18 atoms, 40 k-points): from 8 s (bands at 54 k-points) to 19 s (bands at 320 k-points) on 16 vCPUs (AMD EPYC), summing to 72 s.", "r²SCAN single point with band energies (18 atoms, 40 k-points, bands at 2 k-points): 10 s on 4 vCPUs (AMD EPYC).", "BoltzTraP2, band interpolation and Boltzmann transport (18 atoms, 8 bands, 521 irreducible k-points): 6 s on 4 vCPUs (AMD EPYC).", "Together these used 20 vCPU-minutes."]}}